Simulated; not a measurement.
{"series": "The (100) films of Mo2N (fcc metal with ordered N in half of its octahedral holes)", "what_changes": "the thickness", "about": "These values are gathered from the members' own records, and the series may have further members that aren't given here. A pair of members is compared in the methods that have both. The methods disagree on it if two put it in opposite orders, each by more than any stated margin, and it's otherwise too close to tell if one is within that margin. Signs are counted likewise. A percentage is null where the mean size is within the margin. Agreement between methods doesn't show that they're right.", "quantities": [{"quantity": "the ballistic conductance per area along [010], in 1/(fΩ m²)", "methods_and_checks": [{"for": ["0.21 nm, of Mo4N2"], "about": "Plane-wave DFT in VASP, for perfect, free-standing cuts through the crystal, relaxed in r²SCAN in their shortest repeat, and scaled to each other method's lattice. Sizes are nominal. The ballistic conductance counts the open channels at 300 K, and isn't a resistivity. It hasn't been checked against measurements."}, {"for": ["0.43 nm, of Mo8N4", "0.64 nm, of Mo12N6", "0.85 nm, of Mo16N8"], "about": "Plane-wave DFT in VASP, for perfect, free-standing cuts through the crystal, relaxed in r²SCAN in their shortest repeat, and scaled to each other method's lattice. PBEsol+SOC has spin–orbit coupling. Sizes are nominal. The ballistic conductance counts the open channels at 300 K, and isn't a resistivity. It hasn't been checked against measurements."}], "members": [{"member": "0.21 nm, of Mo4N2", "note": "It has moments in r²SCAN, unlike the bulk in these runs. r²SCAN tends to overestimate a metal's moments, so they may be too large or spurious.", "r²SCAN": 1.01, "PBEsol": 1.61, "RPBE": 1.45}, {"member": "0.43 nm, of Mo8N4", "r²SCAN": 1.28, "PBEsol": 1.3, "RPBE": 1.27, "PBEsol+SOC": 1.14}, {"member": "0.64 nm, of Mo12N6", "r²SCAN": 0.702, "PBEsol": 0.746, "RPBE": 0.697, "PBEsol+SOC": 0.687}, {"member": "0.85 nm, of Mo16N8", "r²SCAN": 0.538, "PBEsol": 0.572, "RPBE": 0.548, "PBEsol+SOC": 0.546}], "agreement": {"margin": 0.03, "all methods": {"on_each_member's_sign": {"agree": 4, "disagree": 0}, "on_each_pair's_order": {"agree": 5, "disagree": 1}}, "PBEsol against r²SCAN": {"on_each_member's_sign": {"agree": 4, "disagree": 0}, "on_each_pair's_order": {"agree": 5, "disagree": 1}, "mean_difference": 0.175, "mean_absolute_difference_as_percent_of_the_mean_size": 19.8, "mean_absolute_difference_in_changes_between_members_as_percent_of_their_mean_size": 69.1}, "RPBE against r²SCAN": {"on_each_member's_sign": {"agree": 4, "disagree": 0}, "on_each_pair's_order": {"agree": 5, "disagree": 1}, "mean_difference": 0.109, "mean_absolute_difference_as_percent_of_the_mean_size": 13.2, "mean_absolute_difference_in_changes_between_members_as_percent_of_their_mean_size": 53.9}, "PBEsol+SOC against r²SCAN": {"on_each_member's_sign": {"agree": 3, "disagree": 0}, "on_each_pair's_order": {"agree": 3, "disagree": 0}, "mean_difference": -0.049, "mean_absolute_difference_as_percent_of_the_mean_size": 6.5, "mean_absolute_difference_in_changes_between_members_as_percent_of_their_mean_size": 19.9}}}, {"quantity": "the ballistic conductance per area along [001], in 1/(fΩ m²)", "methods_and_checks": [{"for": ["0.21 nm, of Mo4N2"], "about": "Plane-wave DFT in VASP, for perfect, free-standing cuts through the crystal, relaxed in r²SCAN in their shortest repeat, and scaled to each other method's lattice. Sizes are nominal. The ballistic conductance counts the open channels at 300 K, and isn't a resistivity. It hasn't been checked against measurements."}, {"for": ["0.43 nm, of Mo8N4", "0.64 nm, of Mo12N6", "0.85 nm, of Mo16N8"], "about": "Plane-wave DFT in VASP, for perfect, free-standing cuts through the crystal, relaxed in r²SCAN in their shortest repeat, and scaled to each other method's lattice. PBEsol+SOC has spin–orbit coupling. Sizes are nominal. The ballistic conductance counts the open channels at 300 K, and isn't a resistivity. It hasn't been checked against measurements."}], "members": [{"member": "0.21 nm, of Mo4N2", "note": "It has moments in r²SCAN, unlike the bulk in these runs. r²SCAN tends to overestimate a metal's moments, so they may be too large or spurious.", "r²SCAN": 1.1, "PBEsol": 0.98, "RPBE": 0.916}, {"member": "0.43 nm, of Mo8N4", "r²SCAN": 0.993, "PBEsol": 0.962, "RPBE": 0.952, "PBEsol+SOC": 0.863}, {"member": "0.64 nm, of Mo12N6", "r²SCAN": 0.562, "PBEsol": 0.625, "RPBE": 0.575, "PBEsol+SOC": 0.593}, {"member": "0.85 nm, of Mo16N8", "r²SCAN": 0.42, "PBEsol": 0.432, "RPBE": 0.415, "PBEsol+SOC": 0.401}], "agreement": {"margin": 0.03, "all methods": {"on_each_member's_sign": {"agree": 4, "disagree": 0}, "on_each_pair's_order": {"agree": 5, "disagree": 1}}, "PBEsol against r²SCAN": {"on_each_member's_sign": {"agree": 4, "disagree": 0}, "on_each_pair's_order": {"agree": 5, "disagree": 0, "too_close_to_tell": 1}, "mean_difference": -0.019, "mean_absolute_difference_as_percent_of_the_mean_size": 7.3, "mean_absolute_difference_in_changes_between_members_as_percent_of_their_mean_size": 24.0}, "RPBE against r²SCAN": {"on_each_member's_sign": {"agree": 4, "disagree": 0}, "on_each_pair's_order": {"agree": 5, "disagree": 1}, "mean_difference": -0.0543, "mean_absolute_difference_as_percent_of_the_mean_size": 7.9, "mean_absolute_difference_in_changes_between_members_as_percent_of_their_mean_size": 25.4}, "PBEsol+SOC against r²SCAN": {"on_each_member's_sign": {"agree": 3, "disagree": 0}, "on_each_pair's_order": {"agree": 3, "disagree": 0}, "mean_difference": -0.0393, "mean_absolute_difference_as_percent_of_the_mean_size": 9.1, "mean_absolute_difference_in_changes_between_members_as_percent_of_their_mean_size": 28.1}}}, {"quantity": "the excess energy over the bulk and any surplus element, for the nominal surface, as a mean of both faces, in J/m²", "methods_and_checks": [{"for": ["0.21 nm, of Mo4N2"], "about": "Plane-wave DFT in VASP, for perfect, free-standing cuts through the crystal, relaxed in r²SCAN in their shortest repeat, and scaled to each other method's lattice. Sizes are nominal. The ballistic conductance counts the open channels at 300 K, and isn't a resistivity. It hasn't been checked against measurements."}, {"for": ["0.43 nm, of Mo8N4", "0.64 nm, of Mo12N6", "0.85 nm, of Mo16N8"], "about": "Plane-wave DFT in VASP, for perfect, free-standing cuts through the crystal, relaxed in r²SCAN in their shortest repeat, and scaled to each other method's lattice. PBEsol+SOC has spin–orbit coupling. Sizes are nominal. The ballistic conductance counts the open channels at 300 K, and isn't a resistivity. It hasn't been checked against measurements."}], "members": [{"member": "0.21 nm, of Mo4N2", "note": "It has moments in r²SCAN, unlike the bulk in these runs. r²SCAN tends to overestimate a metal's moments, so they may be too large or spurious.", "r²SCAN": 2.29, "PBEsol": 2.71, "RPBE": 2.06}, {"member": "0.43 nm, of Mo8N4", "r²SCAN": 1.96, "PBEsol": 2.17, "RPBE": 1.62}, {"member": "0.64 nm, of Mo12N6", "r²SCAN": 2.03, "PBEsol": 2.26, "RPBE": 1.69}, {"member": "0.85 nm, of Mo16N8", "r²SCAN": 1.97, "PBEsol": 2.2, "RPBE": 1.64}], "agreement": {"margin": 0.03, "all methods": {"on_each_member's_sign": {"agree": 4, "disagree": 0}, "on_each_pair's_order": {"agree": 5, "disagree": 0, "too_close_to_tell": 1}}, "PBEsol against r²SCAN": {"on_each_member's_sign": {"agree": 4, "disagree": 0}, "on_each_pair's_order": {"agree": 5, "disagree": 0, "too_close_to_tell": 1}, "mean_difference": 0.273, "mean_absolute_difference_as_percent_of_the_mean_size": 13.2, "mean_absolute_difference_in_changes_between_members_as_percent_of_their_mean_size": 60.0}, "RPBE against r²SCAN": {"on_each_member's_sign": {"agree": 4, "disagree": 0}, "on_each_pair's_order": {"agree": 5, "disagree": 0, "too_close_to_tell": 1}, "mean_difference": -0.31, "mean_absolute_difference_as_percent_of_the_mean_size": 15.0, "mean_absolute_difference_in_changes_between_members_as_percent_of_their_mean_size": 32.4}}}]}